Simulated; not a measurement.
{"series": "Y in place of Nb at the dislocations of Nb", "what_changes": "the dislocation", "about": "These values are gathered from the members' own records, and the series may have further members that aren't given here. A pair of members is compared in the methods that have both. The methods disagree on it if two put it in opposite orders, each by more than any stated margin, and it's otherwise too close to tell if one is within that margin. Signs are counted likewise. A percentage is null where the mean size is within the margin. Agreement between methods doesn't show that they're right.", "quantities": [{"quantity": "the binding energy at the best place found, in eV (positive for attraction)", "methods_and_checks": ["Plane-wave PAW DFT, on periodic arrays of dislocations 1 to 4 nm apart. PBEsol relaxed the structures, or RPBE those of Fe, Co and Ni, and the other methods are single points. This kind of calculation narrowly missed its check against measurements. r²SCAN gave 9 of 13 bindings within a factor of 1.5 (median error 18%), while H in Al, N in Fe, O in Ta and Ag in Al were 36 to 70% too weak. Differences between like cases had 13 of 16 signs right, but a median error of 53%, where 50% was allowed. That covers only the hosts Al, Fe, Ni, Cu, Ag, Ta and W."], "members": [{"member": "1/2⟨111⟩ edge dislocation", "PBEsol": 1.12, "r²SCAN": 1.16, "RPBE": 1.13}, {"member": "1/2⟨111⟩ screw dislocation", "PBEsol": 0.41, "r²SCAN": 0.37, "RPBE": 0.36}, {"member": "1/2⟨111⟩ 71° mixed dislocation", "PBEsol": 0.98, "r²SCAN": 1.01, "RPBE": 0.98}], "agreement": {"margin": 0.03, "all methods": {"on_each_member's_sign": {"agree": 3, "disagree": 0}, "on_each_pair's_order": {"agree": 3, "disagree": 0}}, "r²SCAN against PBEsol": {"on_each_member's_sign": {"agree": 3, "disagree": 0}, "on_each_pair's_order": {"agree": 3, "disagree": 0}, "mean_difference": 0.01, "mean_absolute_difference_as_percent_of_the_mean_size": 4.4, "mean_absolute_difference_in_changes_between_members_as_percent_of_their_mean_size": 11.3}, "RPBE against PBEsol": {"on_each_member's_sign": {"agree": 3, "disagree": 0}, "on_each_pair's_order": {"agree": 3, "disagree": 0}, "mean_difference": -0.0133, "mean_absolute_difference_as_percent_of_the_mean_size": 2.4, "mean_absolute_difference_in_changes_between_members_as_percent_of_their_mean_size": 8.5}}}]}